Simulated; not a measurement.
{"material": "I4/mmm Ba₄Sb₂O(001) on R-3m Cs₂O(0001)", "family": "junctions of semiconductors and insulators", "design": {"substrate": "Cs2O", "film": "Ba4Sb2O", "fit": 1}, "method": "One abrupt interface between two stoichiometric slabs in vacuum, at 0 K, with the film strained to the substrate. Indices are on the axes of each space group's standard setting. Each crystal was relaxed beforehand in r²SCAN+rVV10 in VASP. The learned potential PET-MAD ranked its faces and endings, and with D3 chose the arrangement, and but for magnetic metals and some other magnets set the film's thinning and inner displacements and each slab's far face, which DFT holds as they are. r²SCAN+rVV10 in our DFT code (PAW, 480 eV, dipole correction) relaxed up to 6 Å on each side of the interface, and the same atoms of each slab alone, for up to three pairs of endings. The values are those of the pair with the highest work of separation less the cost of its two cuts, which is the potential's less what the bare slabs gain in DFT. Band edges are those of the unstrained bulk crystals in HSE06, plus any spin–orbit shift from r²SCAN in VASP, lined up by the atoms' potentials in each slab's middle, and followed to the interface along any field there.", "check_against_measurements": {"summary": "The valence offsets were compared with published measurements on 103 pairs, whatever face was measured, and the conduction offsets on 40, many of them derived from measured gaps. They were 0.91 and 0.93 eV off (root mean square). Half of the valence offsets were within 0.38 eV, but 19 missed by over 1 eV, and the worst by 3.9 eV. Sorted afterwards, those with a face that is said to be made neutral by a partly filled plane, or with a warning of a field, did no better than predicting no change, and those with a gap of over 6 eV were about 1.2 eV off. The work and the dipole are unchecked. About a fifth of the library was added after this comparison: most of its magnets, ordered alloys and semimetals, every crystal of over 24 atoms, and those with Pr, Nd or a noble gas.", "properties": {"valence offset": {"bar": "missed, with a mean error in a change of 0.92 eV, against a bar of 0.35 and 1.76 for predicting no change", "least_change_taken_as_resolved": "0.95 eV"}, "conduction offset": {"bar": "missed, with a mean error in a change of 0.70 eV, against a bar of 0.35 and 1.42 for predicting no change", "least_change_taken_as_resolved": "0.95 eV"}}}, "known_limit": "Our DFT code often warns that a k-mesh, which is shifted off Γ, lacks the crystal's symmetry. For 107 bulk crystals with that warning, the HSE06 gaps were within 0.1 eV of VASP's. Its effect on the slabs is untested.", "warnings": ["Nothing tests how far the two crystals would react in time, or whether this interface could be grown. Other faces, endings or oxygen contents can give very different values."], "caution": "Some of these results are doubtful; see the notes after them.", "substrate": {"formula": "Cs2O", "space_group": "R-3m", "lattice_lengths_A": [4.155, 4.155, 19.272], "face": "(0001)", "cells_in_the_ending": 1, "outer_planes_before_relaxing": "Cs, O at 1.5 Å", "on_the_relaxed_bare_face": "each element's outermost atom lies at a depth of 0.0 Å for Cs and 1.5 Å for O", "hse06_gap_eV": 2.27, "r2scan_rvv10_gap_without_spin_orbit_coupling_eV": 1.58, "spin_orbit_coupling_included": true, "bare_ionisation_energy_eV": 2.24, "bare_electron_affinity_eV": -0.03}, "film": {"formula": "Ba4Sb2O", "space_group": "I4/mmm", "lattice_lengths_A": [5.251, 5.251, 18.231], "face": "(001)", "cells_in_the_ending": 1, "outer_planes_before_relaxing": "Ba, Sb at 0.6 Å", "on_the_relaxed_bare_face": "each element's outermost atom lies at a depth of 0.0 Å for Ba, 0.5 Å for Sb and 2.6 Å for O", "note": "The lattice lengths are the unstrained crystal's, and the bare levels the strained film's.", "hse06_gap_eV": 0.96, "r2scan_rvv10_gap_without_spin_orbit_coupling_eV": 0.91, "spin_orbit_coupling_included": true, "bare_ionisation_energy_eV": 3.41, "bare_electron_affinity_eV": 2.45}, "fit": "5 cells of Ba₄Sb₂O(001) on 9 of Cs₂O(0001), with [1-10] along [10-10], in 134.5 Å² and 186 atoms; the film is strained by +0.7% and −3.1% in the plane and +0.9% along its normal", "values": {"valence_offset_eV": -0.49, "conduction_offset_eV": -1.8, "work_of_separation_J_per_m2": 0.25, "shortest_distance_across_A": 3.92, "interface_dipole_eV": 0.68, "alignment": "staggered (type II), with the lower conduction edge in Ba₄Sb₂O and the higher valence edge in Cs₂O"}, "standard_errors": {"valence_offset_eV": 0.2, "conduction_offset_eV": 0.2, "interface_dipole_eV": 0.2}, "definitions": {"valence_offset_eV": "The film's valence edge less the substrate's.", "conduction_offset_eV": "The film's conduction edge less the substrate's.", "work_of_separation_J_per_m2": "The energy to part the interface into two relaxed slabs, with the film still strained.", "shortest_distance_across_A": "The shortest distance between an atom of the substrate and one of the film.", "interface_dipole_eV": "How far joining raises the film's levels against the substrate's, from where a common vacuum level puts them.", "standard_errors": "Rough allowances for tied endings, a field in a slab, charge in r²SCAN's bands or a semimetal's gap on the k-mesh. They aren't statistical, and leave out the method's own error."}, "search": ["the learned potential PET-MAD, with D3's dispersion, relaxed 32 placings, and has a work of separation of 0.26 J/m² for this one", "Cs₂O ends, before relaxing and in one cell of its face, in Cs, O at 1.5 Å", "Ba₄Sb₂O ends, before relaxing and in one cell of its face, in Ba, Sb at 0.6 Å"], "other_endings": [], "bonding": "shortest distance across 3.92 Å (Ba–Cs, the film's atom first); contacts within 1.17 times their covalent radii and 0.7 Å of both atoms' shortest: Ba–Cs 9.7 per nm² at 3.92–4.45 Å, Sb–Cs 5.2 per nm² at 4.15–4.44 Å", "structure": {"cell_A": [[0.0, 7.196, 0.0], [-18.696, -3.598, 0.0], [0.0, 0.0, 57.6]], "symbols": "Cs O Cs Cs O Cs Cs O Cs Cs O Cs Cs O Cs Cs O Cs Cs O Cs Cs O Cs Cs O Cs Cs O Cs Cs O Cs Cs O Cs Cs O Cs Cs O Cs Cs O Cs Cs O Cs Cs O Cs Cs O Cs Cs O Cs Cs O Cs Cs O Cs Cs O Cs Cs O Cs Cs O Cs Cs O Cs Cs O Cs Cs O Cs Ba Sb Ba Ba O Sb Ba Ba Sb Ba Ba O Sb Ba Ba Sb Ba Ba O Sb Ba Ba Sb Ba Ba O Sb Ba Ba Sb Ba Ba O Sb Ba Ba Sb Ba Ba O Sb Ba Ba Sb Ba Ba O Sb Ba Ba Sb Ba Ba O Sb Ba Ba Sb Ba Ba O Sb Ba Ba Sb Ba Ba O Sb Ba Ba Sb Ba Ba O Sb Ba Ba Sb Ba Ba O Sb Ba Ba Sb Ba Ba O Sb Ba Ba Sb Ba Ba O Sb Ba Ba Sb Ba Ba O Sb Ba", "substrate_atoms": 81, "positions_from_the_learned_potential_A": [[-14.54, 3.6, 6.96], [-16.62, 2.41, 8.51], [-14.53, 1.2, 9.98], [-16.62, 2.4, 13.29], [-14.54, 1.2, 14.81], [-16.62, 0.0, 16.33], [-14.65, 1.11, 19.57], [-16.59, -0.03, 21.38], [-16.6, 2.57, 22.58], [-10.38, 3.6, 6.96], [-12.47, 2.41, 8.51], [-10.38, 1.2, 9.98], [-12.46, 2.4, 13.29], [-10.39, 1.2, 14.81], [-12.46, 0.0, 16.33], [-10.28, 1.13, 19.6], [-12.48, 0.01, 20.84], [-12.49, 2.25, 22.43], [-12.46, 0.0, 6.96], [-14.54, -1.18, 8.51], [-12.46, -2.4, 9.98], [-14.54, -1.2, 13.29], [-12.46, 4.8, 14.81], [-14.54, 3.6, 16.33], [-12.45, 4.76, 19.48], [-14.58, 3.58, 20.82], [-14.44, -1.3, 22.61], [-6.23, 3.6, 6.96], [-8.31, 2.41, 8.51], [-6.22, 1.2, 9.98], [-8.31, 2.4, 13.29], [-6.23, 1.2, 14.81], [-8.31, 0.0, 16.33], [-6.35, 1.16, 19.63], [-8.37, -0.04, 21.39], [-8.31, 2.55, 22.61], [-8.3, 0.0, 6.96], [-10.39, -1.18, 8.51], [-8.3, 4.8, 9.98], [-10.39, -1.2, 13.29], [-8.31, 4.8, 14.81], [-10.39, 3.6, 16.33], [-8.31, 4.88, 19.64], [-10.38, 3.56, 20.89], [-10.49, -1.3, 22.64], [-2.07, 3.6, 6.96], [-4.16, 2.41, 8.51], [-2.07, 1.2, 9.98], [-4.15, 2.4, 13.29], [-2.08, 1.2, 14.81], [-4.15, 0.0, 16.33], [-2.08, 1.19, 19.51], [-4.21, 0.04, 20.9], [-4.13, 2.32, 22.5], [-4.15, 0.0, 6.96], [-6.23, -1.18, 8.51], [-4.15, 4.8, 9.98], [-6.23, 6.0, 13.29], [-4.15, 4.8, 14.81], [-6.23, 3.6, 16.33], [-4.18, 4.79, 19.51], [-6.22, 3.58, 20.95], [-6.19, 6.0, 22.66], [-16.61, 0.0, 6.96], [-0.0, 2.41, 8.51], [-16.61, -2.4, 9.98], [-0.0, 2.4, 13.29], [-16.62, -2.4, 14.81], [-18.7, -3.6, 16.33], [-16.67, -2.3, 19.61], [-0.04, 7.18, 20.95], [-0.05, 2.4, 22.66], [-18.69, -3.6, 6.96], [-2.08, 6.01, 8.51], [-18.69, 1.2, 9.98], [-2.08, 6.0, 13.29], [-0.0, 4.8, 14.81], [-2.08, 3.6, 16.33], [-18.59, 1.17, 19.62], [-2.05, 3.64, 20.89], [-2.11, 5.91, 22.51], [-5.0, 4.02, 50.64], [-5.0, 0.42, 50.06], [-6.87, 5.82, 47.62], [-3.12, 5.82, 47.62], [-4.99, 4.02, 47.99], [-5.01, 0.42, 44.97], [-5.0, 4.02, 44.35], [-5.01, 0.42, 41.45], [-5.0, 4.02, 40.84], [-3.13, 5.82, 38.3], [-6.87, 5.82, 38.3], [-5.0, 0.42, 38.31], [-5.01, 4.02, 35.77], [-5.0, 0.42, 35.16], [-5.01, 4.02, 32.25], [-5.0, 0.42, 31.64], [-6.87, 5.82, 29.03], [-3.12, 5.82, 29.04], [-5.0, 4.02, 28.67], [-4.97, 0.42, 26.5], [-4.99, 4.03, 26.1], [-12.48, 4.02, 50.64], [-12.48, 0.42, 50.06], [-14.35, -1.38, 47.62], [-10.6, -1.38, 47.62], [-12.47, 4.02, 47.99], [-12.48, 0.42, 44.97], [-12.48, 4.02, 44.35], [-12.48, 0.42, 41.45], [-12.48, 4.02, 40.84], [-10.61, -1.38, 38.3], [-14.35, -1.38, 38.3], [-12.48, 0.42, 38.31], [-12.48, 4.02, 35.77], [-12.48, 0.42, 35.16], [-12.48, 4.02, 32.25], [-12.48, 0.42, 31.64], [-14.35, -1.37, 29.01], [-10.6, -1.38, 29.02], [-12.47, 4.02, 28.63], [-12.48, 0.41, 26.46], [-12.47, 4.03, 26.07], [-8.74, 0.43, 50.64], [-8.74, 4.02, 50.06], [-10.61, 2.22, 47.62], [-6.86, 2.22, 47.62], [-8.73, 0.42, 47.99], [-8.75, 4.02, 44.97], [-8.74, 0.42, 44.35], [-8.74, 4.02, 41.45], [-8.74, 0.42, 40.84], [-6.87, 2.22, 38.3], [-10.61, 2.22, 38.3], [-8.74, 4.02, 38.31], [-8.75, 0.42, 35.77], [-8.74, 4.02, 35.16], [-8.74, 0.42, 32.25], [-8.74, 4.02, 31.64], [-10.6, 2.22, 29.01], [-6.87, 2.22, 29.03], [-8.73, 0.43, 28.64], [-8.73, 4.03, 26.5], [-8.71, 0.41, 26.04], [-1.26, 0.43, 50.64], [-1.26, 4.02, 50.06], [-3.13, 2.22, 47.62], [-18.08, -1.38, 47.62], [-1.26, 0.42, 47.99], [-1.27, 4.02, 44.97], [-1.27, 0.42, 44.35], [-1.27, 4.02, 41.45], [-1.26, 0.42, 40.84], [-18.09, -1.38, 38.3], [-3.13, 2.22, 38.3], [-1.26, 4.02, 38.31], [-1.27, 0.42, 35.77], [-1.27, 4.02, 35.16], [-1.27, 0.42, 32.25], [-1.26, 4.02, 31.64], [-3.13, 2.22, 29.04], [-18.08, -1.38, 29.03], [-1.25, 0.43, 28.67], [-1.28, 4.02, 26.5], [-1.26, 0.42, 26.1], [-16.22, 0.43, 50.64], [-16.21, 4.02, 50.06], [-18.09, 2.22, 47.62], [-14.34, 2.22, 47.62], [-16.21, 0.42, 47.99], [-16.22, 4.02, 44.97], [-16.22, 0.42, 44.35], [-16.22, 4.02, 41.45], [-16.22, 0.42, 40.84], [-14.35, 2.22, 38.3], [-18.09, 2.22, 38.3], [-16.22, 4.02, 38.31], [-16.22, 0.42, 35.77], [-16.22, 4.02, 35.16], [-16.22, 0.42, 32.25], [-16.22, 4.02, 31.64], [-18.08, 2.22, 29.03], [-14.35, 2.21, 29.0], [-16.22, 0.43, 28.64], [-16.22, 4.03, 26.5], [-16.25, 0.42, 26.03]], "relaxed_positions_A": [[-14.54, 3.6, 6.96], [-16.62, 2.41, 8.51], [-14.53, 1.2, 9.98], [-16.62, 2.4, 13.29], [-14.54, 1.2, 14.81], [-16.62, 0.0, 16.33], [-14.65, 1.12, 19.67], [-16.6, -0.05, 21.5], [-16.62, 2.55, 22.67], [-10.38, 3.6, 6.96], [-12.47, 2.41, 8.51], [-10.38, 1.2, 9.98], [-12.46, 2.4, 13.29], [-10.39, 1.2, 14.81], [-12.46, 0.0, 16.33], [-10.29, 1.13, 19.68], [-12.47, 0.0, 20.99], [-12.48, 2.25, 22.54], [-12.46, 0.0, 6.96], [-14.54, -1.18, 8.51], [-12.46, -2.4, 9.98], [-14.54, -1.2, 13.29], [-12.46, 4.8, 14.81], [-14.54, 3.6, 16.33], [-12.46, 4.76, 19.57], [-14.57, 3.57, 21.0], [-14.46, -1.32, 22.68], [-6.23, 3.6, 6.96], [-8.31, 2.41, 8.51], [-6.22, 1.2, 9.98], [-8.31, 2.4, 13.29], [-6.23, 1.2, 14.81], [-8.31, 0.0, 16.33], [-6.34, 1.16, 19.7], [-8.34, -0.06, 21.5], [-8.31, 2.55, 22.69], [-8.3, 0.0, 6.96], [-10.39, -1.18, 8.51], [-8.3, 4.8, 9.98], [-10.39, -1.2, 13.29], [-8.31, 4.8, 14.81], [-10.39, 3.6, 16.33], [-8.29, 4.86, 19.7], [-10.38, 3.57, 21.04], [-10.48, -1.31, 22.69], [-2.07, 3.6, 6.96], [-4.16, 2.41, 8.51], [-2.07, 1.2, 9.98], [-4.15, 2.4, 13.29], [-2.08, 1.2, 14.81], [-4.15, 0.0, 16.33], [-2.06, 1.17, 19.6], [-4.19, 0.01, 21.03], [-4.14, 2.29, 22.59], [-4.15, 0.0, 6.96], [-6.23, -1.18, 8.51], [-4.15, 4.8, 9.98], [-6.23, 6.0, 13.29], [-4.15, 4.8, 14.81], [-6.23, 3.6, 16.33], [-4.19, 4.77, 19.6], [-6.22, 3.56, 21.11], [-6.17, 5.98, 22.72], [-16.61, 0.0, 6.96], [-0.0, 2.41, 8.51], [-16.61, -2.4, 9.98], [0.0, 2.4, 13.29], [-16.62, -2.4, 14.81], [-18.7, -3.6, 16.33], [-16.66, -2.33, 19.69], [-0.03, 7.16, 21.11], [-0.07, 2.39, 22.72], [-18.69, -3.6, 6.96], [-2.08, 6.01, 8.51], [-18.69, 1.2, 9.98], [-2.08, 6.0, 13.29], [0.0, 4.8, 14.81], [-2.08, 3.6, 16.33], [-18.61, 1.17, 19.7], [-2.06, 3.61, 21.02], [-2.11, 5.89, 22.59], [-4.99, 4.04, 50.66], [-4.99, 0.44, 50.08], [-6.87, 5.83, 47.64], [-3.12, 5.83, 47.64], [-4.99, 4.04, 48.01], [-5.0, 0.44, 44.99], [-5.0, 4.04, 44.38], [-5.0, 0.44, 41.48], [-4.99, 4.04, 40.86], [-3.13, 5.84, 38.33], [-6.86, 5.83, 38.33], [-5.0, 0.44, 38.33], [-5.0, 4.04, 35.79], [-5.0, 0.44, 35.18], [-5.0, 4.04, 32.28], [-4.99, 0.44, 31.66], [-6.87, 5.84, 29.0], [-3.12, 5.84, 29.01], [-4.99, 4.04, 28.65], [-4.99, 0.44, 26.54], [-4.99, 4.04, 26.04], [-12.47, 4.04, 50.66], [-12.47, 0.44, 50.08], [-14.34, -1.36, 47.64], [-10.6, -1.36, 47.64], [-12.47, 4.04, 48.01], [-12.48, 0.44, 44.99], [-12.48, 4.04, 44.38], [-12.48, 0.44, 41.48], [-12.47, 4.04, 40.86], [-10.6, -1.36, 38.33], [-14.34, -1.36, 38.33], [-12.47, 0.44, 38.33], [-12.48, 4.04, 35.79], [-12.48, 0.44, 35.18], [-12.48, 4.04, 32.28], [-12.47, 0.44, 31.66], [-14.34, -1.36, 28.99], [-10.6, -1.36, 28.99], [-12.47, 4.04, 28.63], [-12.47, 0.44, 26.51], [-12.47, 4.05, 26.02], [-8.73, 0.44, 50.66], [-8.73, 4.03, 50.08], [-10.6, 2.24, 47.64], [-6.86, 2.24, 47.64], [-8.73, 0.44, 48.01], [-8.74, 4.04, 44.99], [-8.74, 0.44, 44.38], [-8.74, 4.04, 41.48], [-8.73, 0.44, 40.86], [-6.86, 2.24, 38.33], [-10.6, 2.24, 38.33], [-8.73, 4.04, 38.33], [-8.74, 0.44, 35.79], [-8.74, 4.04, 35.18], [-8.74, 0.44, 32.28], [-8.73, 4.04, 31.66], [-10.6, 2.23, 28.98], [-6.87, 2.23, 28.99], [-8.73, 0.44, 28.62], [-8.73, 4.04, 26.54], [-8.72, 0.42, 25.98], [-1.25, 0.44, 50.66], [-1.25, 4.03, 50.08], [-3.13, 2.24, 47.64], [-18.07, -1.36, 47.64], [-1.25, 0.44, 48.01], [-1.26, 4.04, 44.99], [-1.26, 0.44, 44.38], [-1.26, 4.04, 41.48], [-1.25, 0.44, 40.86], [-18.08, -1.36, 38.33], [-3.13, 2.24, 38.33], [-1.26, 4.04, 38.33], [-1.26, 0.44, 35.79], [-1.26, 4.04, 35.18], [-1.26, 0.44, 32.28], [-1.25, 4.04, 31.66], [-3.13, 2.24, 29.01], [-18.08, -1.36, 29.0], [-1.26, 0.44, 28.65], [-1.27, 4.04, 26.53], [-1.27, 0.44, 26.04], [-16.21, 0.44, 50.66], [-16.21, 4.03, 50.08], [-18.08, 2.24, 47.64], [-14.33, 2.24, 47.64], [-16.2, 0.44, 48.01], [-16.22, 4.04, 44.99], [-16.21, 0.44, 44.38], [-16.21, 4.04, 41.48], [-16.21, 0.44, 40.86], [-14.34, 2.24, 38.33], [-18.08, 2.24, 38.33], [-16.21, 4.04, 38.33], [-16.22, 0.44, 35.79], [-16.21, 4.04, 35.18], [-16.21, 0.44, 32.28], [-16.21, 4.04, 31.66], [-18.08, 2.23, 28.99], [-14.34, 2.23, 28.98], [-16.21, 0.44, 28.61], [-16.22, 4.04, 26.54], [-16.23, 0.42, 25.97]], "largest_force_eV_per_A": 0.021}, "notes_on_the_results": {"warnings": ["Alone, the slab of Cs₂O has states deep in its gap, as a face that isn't fully reconstructed does. Its bare levels, the dipole and the work may therefore be far from a real surface's, and so may the line-up where the crystals hardly bond.", "In r²SCAN's narrower gaps the two crystals' bands overlap, so charge that passes between them may make the offsets too small."]}, "run_times": ["structure search with the learned potential PET-MAD and D3 (186 atoms): 151 s on 16 vCPUs (AMD EPYC).", "r²SCAN+rVV10 potentials and edges of a bulk crystal in our DFT code, 2 runs (3 to 7 atoms): 3 to 7 s each on 16 vCPUs (AMD EPYC).", "HSE06 band edges of a bulk crystal in our DFT code, 2 runs (3 to 7 atoms): 7 to 13 s each on 16 vCPUs (AMD EPYC, Intel Xeon).", "r²SCAN+rVV10 relaxation of a slab in our DFT code, 2 runs (105 to 186 atoms): 212 to 1,444 s each on 16 vCPUs (Intel Xeon).", "r²SCAN+rVV10 single point of a slab in our DFT code (186 atoms): 294 s on 60 vCPUs (Intel Xeon).", "r²SCAN+rVV10 relaxation of a slab in our DFT code (81 atoms): 483 s on 16 vCPUs (Intel Xeon).", "r²SCAN+rVV10 single point of a slab in our DFT code (81 atoms): 332 s on 16 vCPUs (Intel Xeon).", "r²SCAN+rVV10 single point of a slab in our DFT code (105 atoms): 339 s on 16 vCPUs (Intel Xeon)."]}